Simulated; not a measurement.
{"material": "R-3m BaGeF₆(11-20) on P-3m1 Ge₂As₂Te₅(0001)", "family": "junctions of semiconductors and insulators", "design": {"substrate": "Ge2As2Te5", "film": "BaGeF6", "fit": 1}, "method": "One abrupt interface between two stoichiometric slabs in vacuum, at 0 K, with the film strained to the substrate. Indices are on the axes of each space group's standard setting. Each crystal was relaxed beforehand in r²SCAN+rVV10 in VASP. The learned potential PET-MAD ranked its faces and endings, and with D3 chose the arrangement, and but for magnetic metals and some other magnets set the film's thinning and inner displacements and each slab's far face, which DFT holds as they are. r²SCAN+rVV10 in our DFT code (PAW, 480 eV, dipole correction) relaxed up to 6 Å on each side of the interface, and the same atoms of each slab alone, for up to three pairs of endings. The values are those of the pair with the highest work of separation less the cost of its two cuts, which is the potential's less what the bare slabs gain in DFT. Band edges are those of the unstrained bulk crystals in HSE06, plus any spin–orbit shift from r²SCAN in VASP, lined up by the atoms' potentials in each slab's middle, and followed to the interface along any field there.", "check_against_measurements": {"summary": "The valence offsets were compared with published measurements on 103 pairs, whatever face was measured, and the conduction offsets on 40, many of them derived from measured gaps. They were 0.91 and 0.93 eV off (root mean square). Half of the valence offsets were within 0.38 eV, but 19 missed by over 1 eV, and the worst by 3.9 eV. Sorted afterwards, those with a face that is said to be made neutral by a partly filled plane, or with a warning of a field, did no better than predicting no change, and those with a gap of over 6 eV were about 1.2 eV off. The work and the dipole are unchecked. About a fifth of the library was added after this comparison: most of its magnets, ordered alloys and semimetals, every crystal of over 24 atoms, and those with Pr, Nd or a noble gas.", "properties": {"valence offset": {"bar": "missed, with a mean error in a change of 0.92 eV, against a bar of 0.35 and 1.76 for predicting no change", "least_change_taken_as_resolved": "0.95 eV"}, "conduction offset": {"bar": "missed, with a mean error in a change of 0.70 eV, against a bar of 0.35 and 1.42 for predicting no change", "least_change_taken_as_resolved": "0.95 eV"}}}, "warnings": ["Spin–orbit coupling may close or invert Ge₂As₂Te₅'s gap, which these edges don't allow for, so they may be out by a few tenths of an eV.", "Nothing tests how far the two crystals would react in time, or whether this interface could be grown. Other faces, endings or oxygen contents can give very different values."], "substrate": {"formula": "Ge2As2Te5", "space_group": "P-3m1", "lattice_lengths_A": [4.111, 4.111, 16.885], "face": "(0001)", "cells_in_the_ending": 1, "outer_planes_before_relaxing": "Te, As at 1.5 Å", "on_the_relaxed_bare_face": "each element's outermost atom lies at a depth of 0.0 Å for Te, 1.5 Å for As and 5.1 Å for Ge", "hse06_gap_eV": 0.45, "r2scan_rvv10_gap_without_spin_orbit_coupling_eV": 0.33, "spin_orbit_coupling_included": true, "bare_ionisation_energy_eV": 4.75, "bare_electron_affinity_eV": 4.3}, "film": {"formula": "BaGeF6", "space_group": "R-3m", "lattice_lengths_A": [7.271, 7.271, 7.058], "face": "(11-20)", "cells_in_the_ending": 1, "outer_planes_before_relaxing": "F₂, BaGeF₂ at 1.3 Å, F₂ at 2.5 Å", "on_the_relaxed_bare_face": "each element's outermost atom lies at a depth of 0.0 Å for F, 1.2 Å for Ge and 1.4 Å for Ba", "note": "The lattice lengths are the unstrained crystal's, and the bare levels the strained film's.", "hse06_gap_eV": 8.56, "r2scan_rvv10_gap_without_spin_orbit_coupling_eV": 7.0, "spin_orbit_coupling_included": true, "bare_ionisation_energy_eV": 10.73, "bare_electron_affinity_eV": 2.17}, "fit": "3 cells of BaGeF₆(11-20) on 6 of Ge₂As₂Te₅(0001), with [0001] along [1-100], in 87.8 Å² and 228 atoms; the film is strained by +0.9% and −2.1% in the plane and +0.8% along its normal", "values": {"valence_offset_eV": -5.88, "conduction_offset_eV": 2.23, "work_of_separation_J_per_m2": 0.22, "shortest_distance_across_A": 3.05, "interface_dipole_eV": 0.1, "alignment": "straddling (type I), with the lower conduction edge in Ge₂As₂Te₅ and the higher valence edge in Ge₂As₂Te₅"}, "standard_errors": {}, "definitions": {"valence_offset_eV": "The film's valence edge less the substrate's.", "conduction_offset_eV": "The film's conduction edge less the substrate's.", "work_of_separation_J_per_m2": "The energy to part the interface into two relaxed slabs, with the film still strained.", "shortest_distance_across_A": "The shortest distance between an atom of the substrate and one of the film.", "interface_dipole_eV": "How far joining raises the film's levels against the substrate's, from where a common vacuum level puts them."}, "search": ["the learned potential PET-MAD, with D3's dispersion, relaxed 32 placings, and has a work of separation of 0.28 J/m² for this one", "Ge₂As₂Te₅ ends, before relaxing and in one cell of its face, in Te, As at 1.5 Å", "BaGeF₆ ends, before relaxing and in one cell of its face, in F₂, BaGeF₂ at 1.3 Å, F₂ at 2.5 Å"], "other_endings": [], "bonding": "shortest distance across 3.05 Å (F–Te, the film's atom first); contacts within 1.17 times their covalent radii and 0.7 Å of both atoms' shortest: none", "structure": {"cell_A": [[0.0, 7.12, 0.0], [-12.333, 0.0, 0.0], [0.0, 0.0, 64.0]], "symbols": "Te As Te Ge Te Ge Te As Te Te As Te Ge Te Ge Te As Te Te As Te Ge Te Ge Te As Te Te As Te Ge Te Ge Te As Te Te As Te Ge Te Ge Te As Te Te As Te Ge Te Ge Te As Te Te As Te Ge Te Ge Te As Te Te As Te Ge Te Ge Te As Te Te As Te Ge Te Ge Te As Te Te As Te Ge Te Ge Te As Te Te As Te Ge Te Ge Te As Te Te As Te Ge Te Ge Te As Te F F Ba Ge F F F F F F Ba Ge F F F F F F Ba Ge F F F F F F Ba Ge F F F F F F Ba Ge F F F F F F Ba Ge F F F F F F Ba Ge F F F F F F Ba Ge F F F F F F Ba Ge F F F F F F Ba Ge F F F F F F Ba Ge F F F F F F Ba Ge F F F F F F Ba Ge F F F F F F Ba Ge F F F F F F Ba Ge F F F F", "substrate_atoms": 108, "positions_from_the_learned_potential_A": [[-6.17, 1.19, 6.63], [-8.22, 0.0, 8.19], [-8.22, 2.37, 10.02], [-6.17, 1.19, 11.72], [-8.22, 0.0, 13.49], [-8.22, 2.37, 15.26], [-6.17, 1.19, 16.97], [-8.22, 0.0, 18.83], [-8.22, 2.37, 20.37], [-6.17, 1.19, 23.5], [-8.22, 0.0, 25.03], [-8.22, 2.37, 26.9], [-6.17, 1.19, 28.6], [-8.22, 0.0, 30.38], [-8.22, 2.37, 32.15], [-6.18, 1.17, 33.82], [-8.19, 7.1, 35.69], [-8.19, 2.37, 37.24], [-8.22, 4.75, 6.63], [-10.28, 3.56, 8.19], [-10.27, 5.94, 10.02], [-8.22, 4.75, 11.72], [-10.28, 3.56, 13.49], [-10.28, 5.93, 15.26], [-8.22, 4.75, 16.97], [-10.28, 3.56, 18.83], [-10.28, 5.93, 20.37], [-8.22, 4.75, 23.5], [-10.28, 3.56, 25.03], [-10.28, 5.93, 26.9], [-8.22, 4.75, 28.6], [-10.28, 3.56, 30.38], [-10.28, 5.93, 32.15], [-8.21, 4.75, 33.82], [-10.3, 3.57, 35.68], [-10.3, 5.93, 37.25], [-2.05, 1.19, 6.63], [-4.11, 0.0, 8.19], [-4.11, 2.37, 10.02], [-2.06, 1.19, 11.72], [-4.11, 0.0, 13.49], [-4.11, 2.37, 15.26], [-2.06, 1.19, 16.97], [-4.11, 0.0, 18.83], [-4.11, 2.37, 20.37], [-2.06, 1.19, 23.5], [-4.11, 0.0, 25.03], [-4.11, 2.37, 26.9], [-2.06, 1.19, 28.6], [-4.11, 0.0, 30.38], [-4.11, 2.37, 32.15], [-2.07, 1.2, 33.86], [-4.11, 0.02, 35.7], [-4.11, 2.36, 37.26], [-4.11, 4.75, 6.63], [-6.17, 3.56, 8.19], [-6.16, 5.94, 10.02], [-4.11, 4.75, 11.72], [-6.17, 3.56, 13.49], [-6.17, 5.93, 15.26], [-4.11, 4.75, 16.97], [-6.17, 3.56, 18.83], [-6.17, 5.93, 20.37], [-4.11, 4.75, 23.5], [-6.17, 3.56, 25.03], [-6.17, 5.93, 26.9], [-4.11, 4.75, 28.6], [-6.17, 3.56, 30.38], [-6.17, 5.93, 32.15], [-4.1, 4.75, 33.81], [-6.2, 3.57, 35.69], [-6.21, 5.9, 37.23], [-10.28, 1.19, 6.63], [-12.33, 0.0, 8.19], [-12.33, 2.37, 10.02], [-10.28, 1.19, 11.72], [0.0, 0.0, 13.49], [-0.0, 2.37, 15.26], [-10.28, 1.19, 16.97], [0.0, 0.0, 18.83], [-0.0, 2.37, 20.37], [-10.28, 1.19, 23.5], [0.0, 0.0, 25.03], [-0.0, 2.37, 26.9], [-10.28, 1.19, 28.6], [0.0, 0.0, 30.38], [-0.0, 2.37, 32.15], [-10.29, 1.19, 33.82], [-0.01, 0.01, 35.69], [-12.31, 2.42, 37.22], [-12.33, 4.75, 6.63], [-2.05, 3.56, 8.19], [-2.05, 5.94, 10.02], [-12.33, 4.75, 11.72], [-2.06, 3.56, 13.49], [-2.06, 5.93, 15.26], [-12.33, 4.75, 16.97], [-2.06, 3.56, 18.83], [-2.06, 5.93, 20.37], [-12.33, 4.75, 23.5], [-2.06, 3.56, 25.03], [-2.06, 5.93, 26.9], [-12.33, 4.75, 28.6], [-2.06, 3.56, 30.38], [-2.06, 5.93, 32.15], [-0.0, 4.75, 33.85], [-2.04, 3.56, 35.69], [-2.08, 5.97, 37.25], [-5.8, 6.77, 57.37], [-4.53, 4.45, 57.37], [-9.28, 4.42, 56.01], [-5.17, 5.61, 56.18], [-6.67, 4.58, 56.17], [-3.66, 6.64, 56.15], [-4.51, 4.53, 54.87], [-5.83, 6.69, 54.88], [-7.92, 4.33, 53.65], [-2.4, 6.91, 53.64], [-7.22, 6.8, 52.46], [-7.22, 3.25, 52.39], [-4.55, 6.92, 52.41], [-5.78, 4.32, 52.4], [-2.41, 6.91, 51.14], [-7.92, 4.32, 51.14], [-5.86, 6.7, 50.0], [-4.46, 4.54, 50.0], [-9.27, 4.43, 48.74], [-5.16, 5.62, 48.74], [-6.58, 4.51, 48.74], [-3.75, 6.73, 48.74], [-4.47, 4.54, 47.47], [-5.86, 6.7, 47.47], [-7.92, 4.33, 46.34], [-2.41, 6.92, 46.33], [-7.21, 6.81, 45.09], [-7.22, 3.25, 45.09], [-4.55, 6.92, 45.05], [-5.77, 4.32, 45.05], [-2.41, 6.91, 43.83], [-7.91, 4.34, 43.82], [-5.8, 6.71, 42.59], [-4.51, 4.53, 42.54], [-5.17, 2.08, 41.52], [-5.16, 5.65, 41.27], [-6.68, 4.66, 41.22], [-3.63, 6.63, 41.28], [-4.54, 4.53, 40.02], [-5.76, 6.88, 40.11], [-9.91, 2.02, 57.37], [-8.64, 6.83, 57.37], [-1.05, 6.79, 56.01], [-9.28, 0.86, 56.18], [-10.78, 6.95, 56.17], [-7.77, 1.89, 56.15], [-8.62, 6.9, 54.87], [-9.94, 1.94, 54.88], [-12.03, 6.7, 53.65], [-6.51, 2.16, 53.64], [-11.33, 2.06, 52.46], [-11.33, 5.62, 52.39], [-8.66, 2.17, 52.41], [-9.89, 6.69, 52.4], [-6.52, 2.17, 51.14], [-12.03, 6.7, 51.14], [-9.97, 1.95, 50.0], [-8.57, 6.92, 50.0], [-1.05, 6.81, 48.74], [-9.28, 0.87, 48.74], [-10.69, 6.89, 48.74], [-7.86, 1.98, 48.74], [-8.58, 6.91, 47.47], [-9.97, 1.95, 47.47], [-12.03, 6.7, 46.34], [-6.52, 2.17, 46.33], [-11.33, 2.06, 45.1], [-11.32, 5.62, 45.09], [-8.67, 2.19, 45.04], [-9.88, 6.69, 45.05], [-6.53, 2.16, 43.82], [-12.01, 6.71, 43.82], [-9.97, 1.94, 42.52], [-8.59, 6.93, 42.51], [-9.28, 4.44, 41.53], [-9.28, 0.88, 41.22], [-10.75, 6.92, 41.21], [-7.8, 1.95, 41.23], [-8.6, 6.88, 40.01], [-9.95, 2.01, 40.02], [-1.69, 4.39, 57.37], [-0.42, 2.08, 57.37], [-5.17, 2.05, 56.01], [-1.06, 3.24, 56.18], [-2.56, 2.21, 56.17], [-11.89, 4.27, 56.15], [-0.4, 2.16, 54.87], [-1.72, 4.32, 54.88], [-3.81, 1.96, 53.65], [-10.62, 4.54, 53.64], [-3.11, 4.43, 52.46], [-3.11, 0.87, 52.39], [-0.44, 4.55, 52.41], [-1.67, 1.95, 52.4], [-10.63, 4.54, 51.14], [-3.81, 1.95, 51.14], [-1.75, 4.33, 50.0], [-0.35, 2.17, 50.0], [-5.16, 2.06, 48.74], [-1.05, 3.25, 48.74], [-2.47, 2.14, 48.74], [-11.97, 4.36, 48.74], [-0.36, 2.17, 47.47], [-1.75, 4.32, 47.47], [-3.81, 1.95, 46.34], [-10.63, 4.54, 46.33], [-3.11, 4.43, 45.1], [-3.11, 0.88, 45.09], [-0.44, 4.56, 45.04], [-1.67, 1.95, 45.07], [-10.63, 4.53, 43.82], [-3.81, 1.97, 43.83], [-1.74, 4.3, 42.56], [-0.42, 2.13, 42.65], [-1.04, 6.74, 41.54], [-1.06, 3.17, 41.32], [-2.57, 2.17, 41.3], [-11.88, 4.19, 41.3], [-0.41, 1.95, 40.18], [-1.65, 4.27, 40.04]], "relaxed_positions_A": [[-6.17, 1.19, 6.63], [-8.22, 0.0, 8.19], [-8.22, 2.37, 10.02], [-6.17, 1.19, 11.72], [-8.22, 0.0, 13.49], [-8.22, 2.37, 15.26], [-6.17, 1.19, 16.97], [-8.22, 0.0, 18.83], [-8.22, 2.37, 20.37], [-6.17, 1.19, 23.5], [-8.22, 0.0, 25.03], [-8.22, 2.37, 26.9], [-6.17, 1.19, 28.6], [-8.22, 0.0, 30.38], [-8.22, 2.37, 32.15], [-6.18, 1.17, 33.88], [-8.17, 7.1, 35.71], [-8.18, 2.41, 37.28], [-8.22, 4.75, 6.63], [-10.28, 3.56, 8.19], [-10.27, 5.94, 10.02], [-8.22, 4.75, 11.72], [-10.28, 3.56, 13.49], [-10.28, 5.93, 15.26], [-8.22, 4.75, 16.97], [-10.28, 3.56, 18.83], [-10.28, 5.93, 20.37], [-8.22, 4.75, 23.5], [-10.28, 3.56, 25.03], [-10.28, 5.93, 26.9], [-8.22, 4.75, 28.6], [-10.28, 3.56, 30.38], [-10.28, 5.93, 32.15], [-8.21, 4.75, 33.88], [-10.3, 3.59, 35.73], [-10.3, 5.92, 37.28], [-2.05, 1.19, 6.63], [-4.11, 0.0, 8.19], [-4.11, 2.37, 10.02], [-2.06, 1.19, 11.72], [-4.11, 0.0, 13.49], [-4.11, 2.37, 15.26], [-2.06, 1.19, 16.97], [-4.11, 0.0, 18.83], [-4.11, 2.37, 20.37], [-2.06, 1.19, 23.5], [-4.11, 0.0, 25.03], [-4.11, 2.37, 26.9], [-2.06, 1.19, 28.6], [-4.11, 0.0, 30.38], [-4.11, 2.37, 32.15], [-2.06, 1.2, 33.92], [-4.1, 0.04, 35.77], [-4.12, 2.36, 37.3], [-4.11, 4.75, 6.63], [-6.17, 3.56, 8.19], [-6.16, 5.94, 10.02], [-4.11, 4.75, 11.72], [-6.17, 3.56, 13.49], [-6.17, 5.93, 15.26], [-4.11, 4.75, 16.97], [-6.17, 3.56, 18.83], [-6.17, 5.93, 20.37], [-4.11, 4.75, 23.5], [-6.17, 3.56, 25.03], [-6.17, 5.93, 26.9], [-4.11, 4.75, 28.6], [-6.17, 3.56, 30.38], [-6.17, 5.93, 32.15], [-4.09, 4.75, 33.85], [-6.21, 3.58, 35.75], [-6.2, 5.91, 37.25], [-10.28, 1.19, 6.63], [-12.33, 0.0, 8.19], [-12.33, 2.37, 10.02], [-10.28, 1.19, 11.72], [0.0, 0.0, 13.49], [0.0, 2.37, 15.26], [-10.28, 1.19, 16.97], [0.0, 0.0, 18.83], [0.0, 2.37, 20.37], [-10.28, 1.19, 23.5], [0.0, 0.0, 25.03], [0.0, 2.37, 26.9], [-10.28, 1.19, 28.6], [0.0, 0.0, 30.38], [0.0, 2.37, 32.15], [-10.28, 1.18, 33.86], [-0.01, 0.03, 35.75], [-12.31, 2.42, 37.23], [-12.33, 4.75, 6.63], [-2.05, 3.56, 8.19], [-2.05, 5.94, 10.02], [-12.33, 4.75, 11.72], [-2.06, 3.56, 13.49], [-2.06, 5.93, 15.26], [-12.33, 4.75, 16.97], [-2.06, 3.56, 18.83], [-2.06, 5.93, 20.37], [-12.33, 4.75, 23.5], [-2.06, 3.56, 25.03], [-2.06, 5.93, 26.9], [-12.33, 4.75, 28.6], [-2.06, 3.56, 30.38], [-2.06, 5.93, 32.15], [-0.01, 4.74, 33.91], [-2.02, 3.57, 35.7], [-2.06, 6.01, 37.29], [-5.8, 6.76, 57.33], [-4.53, 4.45, 57.33], [-9.28, 4.41, 55.97], [-5.17, 5.6, 56.15], [-6.67, 4.57, 56.13], [-3.66, 6.63, 56.11], [-4.51, 4.52, 54.83], [-5.83, 6.68, 54.84], [-7.92, 4.32, 53.61], [-2.4, 6.9, 53.61], [-7.22, 6.8, 52.42], [-7.22, 3.24, 52.35], [-4.55, 6.91, 52.37], [-5.78, 4.31, 52.36], [-2.41, 6.91, 51.1], [-7.92, 4.32, 51.1], [-5.86, 6.69, 49.96], [-4.46, 4.54, 49.96], [-9.28, 4.42, 48.7], [-5.16, 5.61, 48.7], [-6.58, 4.51, 48.7], [-3.75, 6.72, 48.7], [-4.47, 4.53, 47.43], [-5.86, 6.69, 47.43], [-7.92, 4.32, 46.3], [-2.41, 6.91, 46.3], [-7.22, 6.81, 45.0], [-7.22, 3.24, 45.04], [-4.54, 6.91, 45.03], [-5.78, 4.32, 45.03], [-2.39, 6.91, 43.79], [-7.92, 4.32, 43.78], [-5.82, 6.72, 42.62], [-4.5, 4.54, 42.58], [-5.17, 2.1, 41.41], [-5.16, 5.66, 41.3], [-6.67, 4.64, 41.27], [-3.65, 6.66, 41.33], [-4.53, 4.55, 40.07], [-5.79, 6.87, 40.16], [-9.91, 2.01, 57.33], [-8.64, 6.82, 57.33], [-1.06, 6.79, 55.97], [-9.28, 0.86, 56.15], [-10.78, 6.95, 56.13], [-7.77, 1.89, 56.11], [-8.62, 6.9, 54.83], [-9.94, 1.94, 54.84], [-12.03, 6.7, 53.61], [-6.51, 2.16, 53.61], [-11.33, 2.05, 52.42], [-11.33, 5.61, 52.35], [-8.66, 2.17, 52.37], [-9.89, 6.69, 52.36], [-6.52, 2.16, 51.1], [-12.03, 6.69, 51.1], [-9.97, 1.94, 49.96], [-8.57, 6.91, 49.96], [-1.05, 6.8, 48.7], [-9.28, 0.87, 48.7], [-10.69, 6.88, 48.7], [-7.86, 1.98, 48.7], [-8.58, 6.91, 47.43], [-9.97, 1.94, 47.43], [-12.03, 6.69, 46.3], [-6.52, 2.16, 46.3], [-11.33, 2.05, 45.01], [-11.32, 5.61, 45.04], [-8.66, 2.17, 45.01], [-9.88, 6.69, 45.03], [-6.52, 2.17, 43.78], [-12.03, 6.69, 43.78], [-9.97, 1.94, 42.57], [-8.6, 6.93, 42.57], [-9.28, 4.44, 41.4], [-9.28, 0.87, 41.27], [-10.75, 6.92, 41.27], [-7.8, 1.95, 41.3], [-8.59, 6.87, 40.08], [-9.96, 2.01, 40.08], [-1.69, 4.39, 57.33], [-0.42, 2.07, 57.33], [-5.17, 2.04, 55.97], [-1.06, 3.23, 56.15], [-2.56, 2.2, 56.13], [-11.89, 4.26, 56.11], [-0.4, 2.15, 54.83], [-1.72, 4.31, 54.84], [-3.81, 1.95, 53.61], [-10.62, 4.53, 53.61], [-3.11, 4.42, 52.42], [-3.11, 0.87, 52.35], [-0.44, 4.54, 52.37], [-1.67, 1.94, 52.36], [-10.63, 4.53, 51.1], [-3.81, 1.94, 51.1], [-1.75, 4.32, 49.96], [-0.35, 2.16, 49.96], [-5.16, 2.05, 48.7], [-1.05, 3.24, 48.7], [-2.47, 2.13, 48.7], [-11.97, 4.35, 48.7], [-0.36, 2.16, 47.43], [-1.75, 4.32, 47.43], [-3.81, 1.94, 46.3], [-10.63, 4.54, 46.3], [-3.11, 4.43, 45.01], [-3.11, 0.87, 45.04], [-0.43, 4.55, 45.02], [-1.67, 1.94, 45.05], [-10.62, 4.54, 43.79], [-3.82, 1.95, 43.79], [-1.74, 4.3, 42.59], [-0.42, 2.14, 42.67], [-1.05, 6.74, 41.43], [-1.06, 3.18, 41.34], [-2.56, 2.16, 41.34], [-11.89, 4.21, 41.34], [-0.39, 1.97, 40.22], [-1.67, 4.28, 40.09]], "largest_force_eV_per_A": 0.072}, "run_times": ["structure search with the learned potential PET-MAD and D3 (228 atoms): 830 s on 16 vCPUs (AMD EPYC).", "r²SCAN+rVV10 potentials and edges of a bulk crystal in our DFT code, 2 runs (8 to 9 atoms): 5 to 10 s each on 16 vCPUs (AMD EPYC, Intel Xeon).", "HSE06 band edges of a bulk crystal in our DFT code, 2 runs (8 to 9 atoms): 10 to 16 s each on 16 vCPUs (Intel Xeon).", "r²SCAN+rVV10 relaxation of a slab in our DFT code, 3 runs (108 to 228 atoms): 68 to 1,623 s each on 16 vCPUs (AMD EPYC).", "r²SCAN+rVV10 single point of a slab in our DFT code, 3 runs (108 to 228 atoms): 67 to 782 s each on 16 vCPUs (AMD EPYC)."]}